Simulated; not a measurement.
{"material": "amorphous Si₃₈Al₃₃La₂₉ oxynitride with 8% N", "family": "silicate, aluminate and oxynitride glasses", "design": {"Al": 33, "Mg": 0, "Sr": 0, "La": 29, "Y": 0, "Sc": 0, "Ta": 0, "Ti": 0, "nitrogen": 8}, "nominal_atomic_percent": {"Si": 14.48, "Al": 12.57, "La": 11.05, "O": 56.95, "N": 4.95}, "method": "One small cell of this glass, which a learned potential quenched from the melt. r²SCAN in the DFT code relaxed the atoms without spin, in a cell whose volume the potential had set, and HSE06 was run on the result. A gap lies between a cell's highest filled and lowest empty levels at Γ, so tail and defect states count. The formation energy is from the elements' crystals and O₂ and N₂ molecules, with no correction. The quench is many orders of magnitude faster than any real melt's, and the glass has no hydrogen or pores, so a deposited film may be denser or lighter. This composition may crystallise, unmix or lose nitrogen when it is really melted.", "check_against_measurements": "None of these values has been checked against measurements.", "atoms_in_the_cell": {"Al": 11, "La": 9, "N": 4, "O": 46, "Si": 11}, "shows_crystalline_order": false, "formation_energy_ev_per_atom": -3.104, "r2scan_gap_ev": 4.11, "hse06_gap_ev": 5.25, "relaxation": {"converged": true, "steps": 7, "energy_change_ev": -0.101, "largest_force_left_ev_per_angstrom": 0.028}, "structure_from_the_learned_potential": {"cubic_cell_side_angstrom": 10.364, "positions_angstrom": {"Al": [[7.449, 2.755, 3.623], [3.979, 6.146, 9.206], [8.783, 9.725, 6.188], [4.421, 2.314, 3.843], [8.685, 8.515, 9.04], [3.956, 8.789, 0.479], [0.598, 7.838, 0.824], [2.133, 6.241, 6.825], [7.421, 1.694, 7.932], [7.115, 3.177, 0.449], [1.23, 8.658, 5.4]], "La": [[1.163, 1.611, 3.882], [4.019, 2.096, 0.266], [0.891, 0.75, 8.33], [5.282, 9.51, 4.535], [5.4, 4.099, 6.638], [9.175, 6.092, 6.944], [5.45, 5.956, 1.893], [0.192, 5.385, 3.289], [8.638, 8.655, 3.103]], "N": [[4.452, 9.654, 6.823], [2.939, 6.237, 3.19], [6.821, 1.715, 9.713], [0.095, 6.062, 0.351]], "O": [[1.033, 5.652, 8.071], [5.839, 1.683, 7.064], [1.774, 1.578, 0.133], [9.076, 8.399, 7.317], [7.256, 4.529, 3.689], [7.959, 2.441, 1.934], [6.908, 5.733, 6.063], [8.686, 0.588, 7.44], [0.47, 3.148, 1.996], [1.832, 9.221, 7.008], [1.015, 6.942, 5.689], [3.082, 9.313, 9.317], [4.505, 4.09, 4.052], [9.811, 0.479, 2.568], [8.796, 2.257, 4.624], [7.651, 10.325, 1.271], [2.666, 5.321, 10.062], [4.687, 7.231, 0.004], [1.874, 3.933, 4.146], [6.26, 7.062, 3.828], [2.294, 8.286, 1.271], [8.185, 4.445, 10.361], [8.196, 3.14, 7.148], [0.614, 3.646, 9.642], [8.342, 6.778, 9.216], [6.06, 1.728, 3.834], [5.104, 10.221, 0.428], [3.37, 1.744, 2.595], [7.469, 9.464, 5.046], [10.092, 8.895, 10.063], [3.327, 1.585, 8.041], [7.961, 6.63, 1.506], [4.936, 4.891, 8.543], [4.372, 8.463, 2.392], [9.87, 4.401, 5.545], [7.185, 9.347, 9.3], [9.611, 1.606, 0.147], [3.279, 5.314, 5.894], [2.433, 8.873, 4.094], [8.764, 6.614, 4.474], [0.217, 7.694, 2.554], [3.842, 1.547, 5.383], [5.569, 3.733, 1.063], [3.325, 7.199, 7.813], [10.199, 9.648, 5.098], [0.374, 2.046, 6.38]], "Si": [[1.113, 5.2, 9.655], [4.327, 0.994, 6.905], [3.284, 8.895, 7.771], [7.266, 5.97, 4.493], [2.862, 7.885, 2.835], [0.56, 2.578, 0.511], [8.823, 1.096, 1.487], [3.115, 4.962, 4.28], [9.399, 2.913, 6.012], [6.647, 0.112, 10.288], [8.703, 5.953, 0.223]]}}, "structure_relaxed_by_dft": {"cubic_cell_side_angstrom": 10.364, "positions_angstrom": {"Al": [[7.449, 2.764, 3.613], [3.999, 6.138, 9.21], [8.796, 9.724, 6.203], [4.408, 2.312, 3.83], [8.687, 8.512, 9.037], [3.983, 8.755, 0.5], [0.588, 7.857, 0.841], [2.12, 6.216, 6.84], [7.429, 1.69, 7.916], [7.101, 3.171, 0.452], [1.235, 8.665, 5.419]], "La": [[1.172, 1.61, 3.837], [4.031, 2.071, 0.211], [0.888, 0.769, 8.281], [5.309, 9.514, 4.548], [5.375, 4.098, 6.616], [9.16, 6.08, 6.963], [5.46, 5.915, 1.929], [0.179, 5.392, 3.252], [8.619, 8.654, 3.084]], "N": [[4.473, 9.652, 6.825], [2.912, 6.24, 3.206], [6.793, 1.717, 9.695], [0.091, 6.068, 0.393]], "O": [[1.009, 5.666, 8.091], [5.848, 1.689, 7.041], [1.757, 1.579, 0.094], [9.102, 8.393, 7.32], [7.252, 4.548, 3.659], [7.969, 2.438, 1.926], [6.924, 5.702, 6.048], [8.707, 0.578, 7.472], [0.459, 3.143, 1.973], [1.854, 9.248, 7.025], [1.022, 6.959, 5.723], [3.132, 9.286, 9.33], [4.476, 4.095, 4.028], [9.823, 0.474, 2.546], [8.78, 2.259, 4.631], [7.67, 10.325, 1.255], [2.666, 5.348, 10.06], [4.715, 7.197, 0.026], [1.847, 3.927, 4.132], [6.272, 7.058, 3.838], [2.299, 8.27, 1.283], [8.154, 4.466, 0.038], [8.209, 3.145, 7.149], [0.6, 3.665, 9.639], [8.357, 6.771, 9.215], [6.049, 1.753, 3.815], [5.12, 10.211, 0.45], [3.314, 1.731, 2.621], [7.481, 9.497, 5.057], [10.076, 8.9, 10.082], [3.342, 1.571, 8.044], [7.963, 6.681, 1.506], [4.916, 4.849, 8.547], [4.38, 8.452, 2.407], [9.857, 4.412, 5.523], [7.177, 9.343, 9.288], [9.6, 1.619, 0.124], [3.249, 5.268, 5.905], [2.443, 8.877, 4.108], [8.769, 6.638, 4.47], [0.202, 7.707, 2.574], [3.861, 1.533, 5.382], [5.547, 3.693, 1.085], [3.334, 7.186, 7.803], [10.221, 9.676, 5.118], [0.375, 2.071, 6.372]], "Si": [[1.107, 5.222, 9.676], [4.34, 0.993, 6.903], [3.305, 8.887, 7.775], [7.286, 5.972, 4.496], [2.866, 7.889, 2.848], [0.549, 2.579, 0.485], [8.835, 1.101, 1.476], [3.087, 4.95, 4.28], [9.398, 2.933, 5.995], [6.652, 0.106, 10.277], [8.694, 5.974, 0.235]]}}, "run_times": ["a learned potential's quench at 7 K/ps in LAMMPS, 4 melts to a run, 4 runs (399 atoms): 3,609 to 4,575 s each on 4 vCPUs (AMD EPYC).", "a learned potential's quench of 6 small cells in LAMMPS (79 atoms): 279 s on 4 vCPUs (AMD EPYC).", "r²SCAN relaxation, 6 runs (79 to 81 atoms): 36 to 123 s each on 16 vCPUs (AMD EPYC, Intel Xeon).", "r²SCAN single point, 6 runs (79 to 81 atoms): 11 to 24 s each on 16 vCPUs (Intel Xeon).", "HSE06 single point, 6 runs (79 to 81 atoms): 19 to 34 s each on 16 vCPUs (Intel Xeon)."]}